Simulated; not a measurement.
{"formula": "Mg3Pd20Si6", "space_group": "Fm-3m", "property": "plasma frequency and Fermi velocity", "method": {"name": "r²SCAN", "program": "The DFT code and BoltzTraP2 26.3.1", "known_error": "In our tests on 28 metals, its plasma frequencies missed the measured ones by 13% in the median and were mostly too high, most of all in the magnets Fe and FeSn, at 1.7 and 2.6 times the measured."}, "notes": ["BoltzTraP2 interpolated the bands from 6851 irreducible k-points. The sums over the Fermi surface are at 300 K, without spin–orbit coupling. The plasma frequency is Drude's, unscreened. All electrons are taken to have one mean free path λ, which isn't calculated. Correlations that make electrons heavier are left out."], "values": {"plasma_frequency_eV": 3.09, "rms_fermi_velocity_1e5_m_per_s": 3.82, "resistivity_times_mean_free_path_1e-16_ohm_m2": 20.8}, "structure": {"cell": {"a": 12.059}, "sites": [["Mg", "4a", 0, 0, 0], ["Mg", "8c", 0.25, 0.25, 0.25], ["Pd", "32f", 0.3804, 0.3804, 0.3804], ["Pd", "48h", 0, 0.1707, 0.1707], ["Si", "24e", 0.2708, 0, 0]], "relaxed_in": "r²SCAN", "starting_structure": "a guess, made by putting other elements into another crystal's structure, and relaxing or resizing it with learned potentials"}, "ground_state": {"method": "r²SCAN", "program": "dft", "energy_above_hull_meV_per_atom": 6, "magnetic_order": "none"}, "notes_on_the_results": {"notes": ["On their own k-mesh, these sums have 0.38 states per eV and atom at the Fermi level."]}, "run_times": {"this_property": ["r²SCAN single point with band energies, 37 runs (29 atoms, 5×5×5 k-mesh): from 20 s (bands at 16 k-points) to 4.4 min (bands at 320 k-points) on 16 vCPUs, summing to 79 min.", "BoltzTraP2, band interpolation and Boltzmann transport, 7 runs (29 atoms): from 3 s (8 bands, 56 irreducible k-points) to 2.0 min (9 bands, 2,456 irreducible k-points) on 4 vCPUs (AMD EPYC), summing to 2.7 min.", "BoltzTraP2, band interpolation and Boltzmann transport (29 atoms, 9 bands, 6,851 irreducible k-points): 9.9 min on 32 vCPUs (AMD EPYC).", "Together these used 27 vCPU-hours."]}}